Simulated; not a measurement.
{"material": "Fd-3m ZnAl₂O₄(100) on P2₁/c NdSe₂(100)", "family": "junctions of semiconductors and insulators", "design": {"substrate": "NdSe2", "film": "ZnAl2O4", "fit": 1}, "method": "One abrupt interface between two stoichiometric slabs in vacuum, at 0 K, with the film strained to the substrate. Indices are on the axes of each space group's standard setting. Each crystal was relaxed beforehand in r²SCAN+rVV10 in VASP. The learned potential PET-MAD ranked its faces and endings, and with D3 chose the arrangement, and but for magnetic metals and some other magnets set the film's thinning and inner displacements and each slab's far face, which DFT holds as they are. r²SCAN+rVV10 in our DFT code (PAW, 480 eV, dipole correction) relaxed up to 6 Å on each side of the interface, and the same atoms of each slab alone, for up to three pairs of endings. The values are those of the pair with the highest work of separation less the cost of its two cuts, which is the potential's less what the bare slabs gain in DFT. A further search with PET-MAD and D3 then tried ZnAl₂O₄(100) ending in a chessboard of its tetrahedral cations, which needs a doubled cell. Its best pair of endings was relaxed in the same way, with its next if that was within 0.5 J/m², unless the potential put them over 1.5 J/m² behind the first search's best. They're ranked against single points of the first search's leading pair on that build, whose relaxed bare substrate they use where they share it. In that ranking the cuts' costs are from the bare slabs' DFT energies, with the potential's allowance for one face of a slab having relaxed more than the other. Any lead of under 0.4 J/m² then counts as a tie. Band edges are those of the unstrained bulk crystals in HSE06, plus any spin–orbit shift, lined up by the atoms' potentials in each slab's middle, and followed to the interface along any field there. The spin–orbit shifts of NdSe₂ are HSE06's own, on that build. They're how far the whole zone's edges move, against the mean potential, when the coupling is turned on. The spin–orbit shifts of ZnAl₂O₄ are from r²SCAN in VASP.", "check_against_measurements": {"summary": "The valence offsets were compared with published measurements on 103 pairs, whatever face was measured, and the conduction offsets on 40, many of them derived from measured gaps. They were 0.91 and 0.93 eV off (root mean square). Half of the valence offsets were within 0.38 eV, but 19 missed by over 1 eV, and the worst by 3.9 eV. Sorted afterwards, those with a face that is said to be made neutral by a partly filled plane, or with a warning of a field, did no better than predicting no change, and those with a gap of over 6 eV were about 1.2 eV off. The work and the dipole are unchecked. About a fifth of the library was added after this comparison: most of its magnets, ordered alloys and semimetals, every crystal of over 24 atoms, and those with Pr, Nd or a noble gas.", "properties": {"valence offset": {"bar": "missed, with a mean error in a change of 0.92 eV, against a bar of 0.35 and 1.76 for predicting no change", "least_change_taken_as_resolved": "0.95 eV"}, "conduction offset": {"bar": "missed, with a mean error in a change of 0.70 eV, against a bar of 0.35 and 1.42 for predicting no change", "least_change_taken_as_resolved": "0.95 eV"}}}, "known_limit": "Our DFT code often warns that a k-mesh, which is shifted off Γ, lacks the crystal's symmetry. For 107 bulk crystals with that warning, the HSE06 gaps were within 0.1 eV of VASP's. Its effect on the slabs is untested.", "warnings": ["The 4f electrons of Nd are held in the core, as for a trivalent atom, by pslibrary's PAW files with an added f projector that was set by agreement with VASP.", "In real NdSe₂, 4f levels can lie inside this gap, which may then be narrower, and neither code has them.", "Nothing tests how far the two crystals would react in time, or whether this interface could be grown. Other faces, endings or oxygen contents can give very different values."], "caution": "Some of these results are doubtful; see the notes after them.", "substrate": {"formula": "NdSe2", "space_group": "P2_1/c", "lattice_lengths_A": [8.487, 4.184, 8.402], "face": "(100)", "cells_in_the_ending": 1, "outer_planes_before_relaxing": "Se₂, Nd₂ at 0.8 Å", "on_the_relaxed_bare_face": "each element's outermost atom lies at a depth of 0.0 Å for Se and 0.9 Å for Nd", "hse06_gap_eV": 0.45, "r2scan_rvv10_gap_without_spin_orbit_coupling_eV": 0.17, "spin_orbit_coupling_included": true, "bare_ionisation_energy_eV": 5.45, "bare_electron_affinity_eV": 5.0}, "film": {"formula": "ZnAl2O4", "space_group": "Fd-3m", "lattice_lengths_A": [8.061, 8.061, 8.061], "face": "(100)", "cells_in_the_ending": 1, "outer_planes_before_relaxing": "AlO₂, Zn at 1.1 Å, Al₂O₄ at 2.1 Å (the cut goes through a plane of Al₂O₄, and leaves it partly filled, with AlO₂)", "on_the_relaxed_bare_face": "each element's outermost atom lies at a depth of 0.0 Å for O, 0.5 Å for Al and 1.4 Å for Zn", "note": "The lattice lengths are the unstrained crystal's, and the bare levels the strained film's.", "hse06_gap_eV": 6.04, "r2scan_rvv10_gap_without_spin_orbit_coupling_eV": 4.76, "spin_orbit_coupling_included": true, "bare_ionisation_energy_eV": null, "bare_electron_affinity_eV": null}, "fit": "2 cells of ZnAl₂O₄(100) on 2 of NdSe₂(100), with [010] along [010], in 70.3 Å² and 198 atoms; the film is strained by +4.2% and +3.8% in the plane and −3.8% along its normal", "values": {"valence_offset_eV": -2.88, "conduction_offset_eV": 2.71, "work_of_separation_J_per_m2": null, "shortest_distance_across_A": 2.25, "interface_dipole_eV": null, "alignment": "straddling (type I), with the lower conduction edge in NdSe₂ and the higher valence edge in NdSe₂"}, "standard_errors": {"work_of_separation_J_per_m2": null, "valence_offset_eV": 0.69, "conduction_offset_eV": 0.69, "interface_dipole_eV": null, "shortest_distance_across_A": 0.09}, "definitions": {"valence_offset_eV": "The film's valence edge less the substrate's.", "conduction_offset_eV": "The film's conduction edge less the substrate's.", "work_of_separation_J_per_m2": "The energy to part the interface into two relaxed slabs, with the film still strained.", "shortest_distance_across_A": "The shortest distance between an atom of the substrate and one of the film.", "interface_dipole_eV": "How far joining raises the film's levels against the substrate's, from where a common vacuum level puts them.", "standard_errors": "Rough allowances for tied endings, a field in a slab, charge in r²SCAN's bands or a semimetal's gap on the k-mesh. They aren't statistical, and leave out the method's own error."}, "search": ["NdSe₂ ends, before relaxing and in one cell of its face, in Se₂, Nd₂ at 0.8 Å", "ZnAl₂O₄ ends, before relaxing and in one cell of its face, in AlO₂, Zn at 1.1 Å, Al₂O₄ at 2.1 Å (the cut goes through a plane of Al₂O₄, and leaves it partly filled, with AlO₂)", "the potential has no spin, and was given La in place of Nd"], "other_endings": null, "bonding": "shortest distance across 2.25 Å (O–Nd, the film's atom first); contacts within 1.17 times their covalent radii and 0.7 Å of both atoms' shortest: O–Nd 5.7 per nm² at 2.25–2.28 Å, Al–Se 5.7 per nm² at 2.54–2.70 Å, Zn–Se 2.8 per nm² at 2.62–2.67 Å", "structure": {"cell_A": [[8.368, 0.0, 0.0], [0.0, 8.402, 0.0], [0.0, 0.0, 56.0]], "symbols": "Se Se Nd Nd Se Se Se Se Nd Nd Se Se Se Se Nd Nd Se Se Se Se Nd Nd Se Se Se Se Nd Nd Se Se Se Se Nd Nd Se Se Se Se Nd Nd Se Se Se Se Nd Nd Se Se Se Se Nd Nd Se Se Se Se Nd Nd Se Se Se Se Nd Nd Se Se Se Se Nd Nd Se Se O Al O Zn O O Al Al O O Zn O O Al Al O O Zn O O Al Al O O Zn O O Al Al O O Zn O O Al Al O O Zn O O Al Al O O Zn O O Al Al O O Zn O O Al Al O O Zn O Al O O Al O Zn O O Al Al O O Zn O O Al Al O O Zn O O Al Al O O Zn O O Al Al O O Zn O O Al Al O O Zn O O Al Al O O Zn O O Al Al O O Zn O O Al Al O O Zn O Al O", "substrate_atoms": 72, "positions_from_the_learned_potential_A": [[1.09, 7.31, 6.64], [1.0, 3.11, 6.63], [3.27, 5.23, 7.51], [3.01, 1.03, 7.51], [1.33, 5.15, 9.85], [0.76, 0.95, 9.85], [2.86, 3.17, 9.88], [3.42, 7.38, 9.88], [0.92, 3.1, 12.24], [1.17, 7.3, 12.24], [3.11, 1.01, 13.04], [3.17, 5.22, 13.04], [1.07, 7.32, 15.28], [1.02, 3.12, 15.28], [3.26, 5.23, 16.07], [3.02, 1.03, 16.07], [1.34, 5.16, 18.38], [0.76, 0.96, 18.38], [2.85, 3.19, 18.42], [3.43, 7.39, 18.42], [0.92, 3.11, 20.73], [1.17, 7.32, 20.73], [3.11, 1.03, 21.52], [3.17, 5.23, 21.52], [1.07, 7.33, 23.76], [1.02, 3.13, 23.76], [3.26, 5.25, 24.56], [3.02, 1.05, 24.56], [1.35, 5.18, 26.94], [0.74, 0.97, 26.91], [2.9, 3.21, 26.94], [3.36, 7.41, 26.94], [0.94, 3.08, 29.25], [1.16, 7.35, 29.39], [3.1, 1.05, 30.33], [3.19, 5.22, 30.2], [5.27, 7.31, 6.64], [5.19, 3.11, 6.63], [7.45, 5.23, 7.51], [7.2, 1.03, 7.51], [5.51, 5.15, 9.85], [4.95, 0.95, 9.85], [7.04, 3.17, 9.88], [7.61, 7.38, 9.88], [5.11, 3.1, 12.24], [5.35, 7.3, 12.24], [7.29, 1.01, 13.04], [7.35, 5.22, 13.04], [5.26, 7.32, 15.28], [5.2, 3.12, 15.28], [7.44, 5.23, 16.07], [7.2, 1.03, 16.07], [5.52, 5.16, 18.38], [4.94, 0.96, 18.38], [7.03, 3.19, 18.42], [7.61, 7.39, 18.42], [5.11, 3.11, 20.73], [5.35, 7.32, 20.73], [7.29, 1.03, 21.52], [7.35, 5.23, 21.52], [5.26, 7.33, 23.76], [5.2, 3.13, 23.76], [7.44, 5.25, 24.56], [7.2, 1.05, 24.56], [5.55, 5.17, 26.91], [4.91, 0.98, 26.95], [7.06, 3.19, 26.96], [7.6, 7.39, 26.94], [5.14, 3.15, 29.39], [5.35, 7.27, 29.23], [7.35, 0.99, 30.18], [7.32, 5.22, 30.33], [3.92, 2.91, 49.37], [5.48, 3.19, 48.82], [2.96, 7.61, 48.95], [2.8, 2.35, 48.0], [3.21, 5.39, 47.1], [5.53, 2.86, 47.05], [7.67, 3.07, 47.25], [1.42, 5.19, 46.84], [3.68, 0.87, 46.97], [1.28, 3.23, 47.08], [4.37, 4.19, 46.1], [1.21, 4.96, 45.07], [7.78, 3.19, 45.26], [1.33, 3.01, 45.13], [3.42, 0.92, 45.13], [1.47, 1.08, 45.07], [3.27, 2.9, 45.06], [2.43, 6.23, 44.16], [3.28, 1.06, 43.26], [1.47, 2.9, 43.26], [3.42, 3.02, 43.19], [1.33, 0.92, 43.19], [3.56, 5.0, 43.12], [5.37, 3.16, 43.12], [0.28, 4.08, 42.22], [1.2, 0.78, 41.32], [3.55, 3.17, 41.32], [5.51, 3.03, 41.25], [3.42, 5.13, 41.25], [1.46, 5.27, 41.18], [7.48, 2.88, 41.18], [2.37, 1.98, 40.28], [3.28, 5.26, 39.38], [5.66, 2.9, 39.38], [7.61, 3.02, 39.31], [1.33, 5.12, 39.31], [3.56, 0.8, 39.24], [1.18, 3.16, 39.24], [4.47, 4.08, 38.34], [1.2, 4.98, 37.45], [7.73, 3.17, 37.44], [1.33, 3.03, 37.37], [3.42, 0.92, 37.37], [1.46, 1.07, 37.3], [3.29, 2.88, 37.3], [2.34, 6.22, 36.4], [3.27, 1.06, 35.49], [1.46, 2.87, 35.5], [3.42, 3.02, 35.43], [1.33, 0.92, 35.45], [3.57, 4.98, 35.46], [5.34, 3.19, 35.33], [0.21, 3.99, 34.46], [1.14, 0.84, 33.52], [3.49, 3.25, 33.56], [5.54, 3.1, 33.41], [3.39, 5.21, 33.67], [1.48, 5.21, 33.49], [7.37, 2.81, 33.54], [2.2, 2.18, 32.5], [5.29, 2.71, 31.63], [5.33, 0.92, 31.74], [1.11, 3.39, 31.48], [8.11, 7.11, 49.37], [1.3, 7.39, 48.82], [7.15, 3.41, 48.95], [6.99, 6.55, 48.0], [7.39, 1.19, 47.1], [1.34, 7.06, 47.05], [3.48, 7.27, 47.25], [5.6, 0.99, 46.84], [7.86, 5.07, 46.97], [5.47, 7.43, 47.08], [0.18, 8.39, 46.1], [5.4, 0.76, 45.07], [3.59, 7.39, 45.26], [5.51, 7.21, 45.13], [7.61, 5.12, 45.13], [5.65, 5.28, 45.07], [7.46, 7.1, 45.06], [6.62, 2.03, 44.16], [7.46, 5.26, 43.26], [5.66, 7.1, 43.26], [7.61, 7.22, 43.19], [5.51, 5.12, 43.19], [7.75, 0.8, 43.12], [1.18, 7.36, 43.12], [4.47, 8.28, 42.22], [5.39, 4.98, 41.32], [7.73, 7.37, 41.32], [1.33, 7.23, 41.25], [7.61, 0.92, 41.25], [5.64, 1.07, 41.18], [3.29, 7.08, 41.18], [6.56, 6.18, 40.28], [7.46, 1.06, 39.38], [1.47, 7.1, 39.38], [3.42, 7.22, 39.31], [5.51, 0.92, 39.31], [7.75, 5.0, 39.24], [5.37, 7.36, 39.24], [0.28, 8.28, 38.34], [5.39, 0.78, 37.45], [3.55, 7.37, 37.44], [5.51, 7.23, 37.37], [7.61, 5.13, 37.37], [5.64, 5.27, 37.3], [7.48, 7.08, 37.3], [6.52, 2.02, 36.4], [7.46, 5.27, 35.49], [5.65, 7.07, 35.5], [7.6, 7.22, 35.43], [5.52, 5.12, 35.45], [7.75, 0.78, 35.47], [1.16, 7.39, 35.33], [4.39, 8.19, 34.46], [5.32, 5.04, 33.52], [7.67, 7.45, 33.57], [1.35, 7.3, 33.42], [7.57, 1.01, 33.67], [5.67, 1.01, 33.48], [3.19, 7.01, 33.54], [6.37, 6.39, 32.51], [1.1, 6.92, 31.64], [1.14, 5.12, 31.74], [5.28, 7.59, 31.47]], "relaxed_positions_A": [[1.09, 7.31, 6.64], [1.0, 3.11, 6.63], [3.27, 5.23, 7.51], [3.01, 1.03, 7.51], [1.33, 5.15, 9.85], [0.76, 0.95, 9.85], [2.86, 3.17, 9.88], [3.42, 7.38, 9.88], [0.92, 3.1, 12.24], [1.17, 7.3, 12.24], [3.11, 1.01, 13.04], [3.17, 5.22, 13.04], [1.07, 7.32, 15.28], [1.02, 3.12, 15.28], [3.26, 5.23, 16.07], [3.02, 1.03, 16.07], [1.34, 5.16, 18.38], [0.76, 0.96, 18.38], [2.85, 3.19, 18.42], [3.43, 7.39, 18.42], [0.92, 3.11, 20.73], [1.17, 7.32, 20.73], [3.11, 1.03, 21.52], [3.17, 5.23, 21.52], [1.07, 7.33, 23.76], [1.02, 3.13, 23.76], [3.26, 5.25, 24.56], [3.02, 1.05, 24.56], [1.35, 5.17, 26.89], [0.74, 0.97, 26.86], [2.87, 3.2, 26.9], [3.4, 7.41, 26.91], [0.91, 3.09, 29.17], [1.19, 7.35, 29.31], [3.08, 1.06, 30.21], [3.22, 5.24, 30.12], [5.27, 7.31, 6.64], [5.19, 3.11, 6.63], [7.45, 5.23, 7.51], [7.2, 1.03, 7.51], [5.51, 5.15, 9.85], [4.95, 0.95, 9.85], [7.04, 3.17, 9.88], [7.61, 7.38, 9.88], [5.11, 3.1, 12.24], [5.35, 7.3, 12.24], [7.29, 1.01, 13.04], [7.35, 5.22, 13.04], [5.26, 7.32, 15.28], [5.2, 3.12, 15.28], [7.44, 5.23, 16.07], [7.2, 1.03, 16.07], [5.52, 5.16, 18.38], [4.94, 0.96, 18.38], [7.03, 3.19, 18.42], [7.61, 7.39, 18.42], [5.11, 3.11, 20.73], [5.35, 7.32, 20.73], [7.29, 1.03, 21.52], [7.35, 5.23, 21.52], [5.26, 7.33, 23.76], [5.2, 3.13, 23.76], [7.44, 5.25, 24.56], [7.2, 1.05, 24.56], [5.55, 5.16, 26.87], [4.91, 0.97, 26.9], [7.02, 3.19, 26.93], [7.64, 7.39, 26.91], [5.12, 3.15, 29.31], [5.39, 7.28, 29.15], [7.36, 0.99, 30.09], [7.31, 5.22, 30.21], [3.92, 2.91, 49.29], [5.48, 3.19, 48.74], [2.96, 7.62, 48.87], [2.8, 2.35, 47.92], [3.21, 5.39, 47.02], [5.52, 2.86, 46.98], [7.67, 3.07, 47.17], [1.41, 5.2, 46.76], [3.67, 0.87, 46.89], [1.28, 3.24, 47.0], [4.36, 4.19, 46.02], [1.21, 4.97, 44.99], [7.78, 3.2, 45.18], [1.32, 3.02, 45.05], [3.42, 0.92, 45.05], [1.46, 1.08, 45.0], [3.27, 2.9, 44.98], [2.43, 6.24, 44.08], [3.28, 1.06, 43.18], [1.47, 2.9, 43.18], [3.42, 3.03, 43.11], [1.33, 0.93, 43.11], [3.56, 5.0, 43.04], [5.37, 3.16, 43.04], [0.28, 4.08, 42.14], [1.2, 0.78, 41.25], [3.55, 3.18, 41.24], [5.51, 3.03, 41.17], [3.42, 5.13, 41.17], [1.46, 5.28, 41.1], [7.48, 2.88, 41.1], [2.37, 1.98, 40.2], [3.28, 5.26, 39.31], [5.66, 2.9, 39.31], [7.6, 3.03, 39.23], [1.33, 5.13, 39.23], [3.56, 0.8, 39.16], [1.18, 3.16, 39.16], [4.46, 4.08, 38.26], [1.2, 4.98, 37.37], [7.73, 3.18, 37.37], [1.33, 3.03, 37.29], [3.42, 0.93, 37.29], [1.46, 1.07, 37.22], [3.29, 2.88, 37.22], [2.33, 6.22, 36.32], [3.27, 1.07, 35.41], [1.46, 2.88, 35.43], [3.42, 3.03, 35.35], [1.33, 0.93, 35.37], [3.57, 4.99, 35.38], [5.34, 3.2, 35.25], [0.2, 3.99, 34.38], [1.14, 0.85, 33.44], [3.49, 3.26, 33.48], [5.53, 3.1, 33.33], [3.39, 5.22, 33.59], [1.48, 5.22, 33.4], [7.36, 2.82, 33.45], [2.2, 2.18, 32.41], [5.27, 2.7, 31.54], [5.36, 0.92, 31.65], [1.11, 3.4, 31.39], [8.11, 7.11, 49.29], [1.29, 7.39, 48.74], [7.14, 3.42, 48.87], [6.99, 6.55, 47.92], [7.39, 1.19, 47.02], [1.34, 7.06, 46.98], [3.48, 7.27, 47.17], [5.6, 1.0, 46.76], [7.86, 5.07, 46.89], [5.46, 7.44, 47.0], [0.18, 8.39, 46.02], [5.4, 0.76, 44.99], [3.59, 7.4, 45.18], [5.51, 7.22, 45.05], [7.6, 5.12, 45.05], [5.65, 5.28, 45.0], [7.45, 7.1, 44.98], [6.61, 2.04, 44.08], [7.46, 5.26, 43.18], [5.66, 7.1, 43.18], [7.6, 7.23, 43.11], [5.51, 5.13, 43.11], [7.75, 0.8, 43.04], [1.18, 7.36, 43.04], [4.46, 8.28, 42.14], [5.39, 4.98, 41.25], [7.73, 7.38, 41.24], [1.33, 7.23, 41.17], [7.6, 0.93, 41.17], [5.64, 1.07, 41.1], [3.29, 7.08, 41.1], [6.56, 6.18, 40.2], [7.46, 1.06, 39.31], [1.47, 7.1, 39.31], [3.42, 7.23, 39.23], [5.51, 0.93, 39.23], [7.75, 5.0, 39.16], [5.37, 7.36, 39.16], [0.28, 8.28, 38.26], [5.39, 0.78, 37.37], [3.55, 7.38, 37.37], [5.51, 7.23, 37.29], [7.6, 5.13, 37.29], [5.64, 5.28, 37.22], [7.48, 7.08, 37.22], [6.52, 2.02, 36.32], [7.46, 5.27, 35.41], [5.65, 7.08, 35.43], [7.6, 7.23, 35.35], [5.52, 5.13, 35.37], [7.75, 0.79, 35.38], [1.15, 7.4, 35.26], [4.39, 8.19, 34.38], [5.32, 5.04, 33.44], [7.67, 7.46, 33.48], [1.35, 7.31, 33.33], [7.57, 1.02, 33.59], [5.66, 1.02, 33.4], [3.18, 7.02, 33.45], [6.38, 6.39, 32.42], [1.1, 6.92, 31.55], [1.16, 5.13, 31.66], [5.3, 7.6, 31.38]], "largest_force_eV_per_A": 0.027}, "notes_on_the_results": {"warnings": ["ZnAl₂O₄'s bare levels, and so the dipole, are those of its partly filled plane, and may be far from a real surface's. So may the line-up, where the crystals hardly bond.", "Another arrangement ties with the reported one, so its values could have come first.", "The comparison with measurements had no search of the whole zone, and took every spin–orbit shift from r²SCAN, so it doesn't test how the edges of NdSe₂ are found here."], "why_null": "Values of work_of_separation_J_per_m2, interface_dipole_eV, other_endings, bare_ionisation_energy_eV and bare_electron_affinity_eV that aren't known to be sound are left out."}, "run_times": ["structure search with the learned potential PET-MAD and D3 (198 atoms): 376 s on 16 vCPUs (Intel Xeon).", "r²SCAN+rVV10 potentials and edges of a bulk crystal in our DFT code, 2 runs (12 to 14 atoms): 7 to 17 s each on 16 vCPUs (AMD EPYC).", "HSE06 band edges of a bulk crystal in our DFT code (12 atoms): 132 s on 16 vCPUs (Intel Xeon).", "HSE06 band edges of a bulk crystal in our DFT code (14 atoms): 9 s on 16 vCPUs (AMD EPYC).", "r²SCAN+rVV10 relaxation of a slab in our DFT code, 5 runs (72 to 198 atoms): 74 to 888 s each on 16 vCPUs (AMD EPYC, Intel Xeon).", "r²SCAN+rVV10 single point of a slab in our DFT code, 5 runs (72 to 198 atoms): 110 to 774 s each on 16 vCPUs (Intel Xeon).", "structure search with the learned potential PET-MAD and D3 (198 atoms): 813 s on 16 vCPUs (AMD EPYC).", "r²SCAN+rVV10 single point of a slab in our DFT code, 2 runs (198 atoms): 347 to 895 s each on 32 vCPUs (Intel Xeon).", "r²SCAN+rVV10 single point of a slab in our DFT code, 3 runs (72 to 126 atoms): 94 to 118 s each on 16 vCPUs (Intel Xeon).", "potentials and band edges of a bulk crystal in our DFT code, in r²SCAN+rVV10, 2 runs (12 to 14 atoms): 5 to 7 s each on 16 vCPUs (AMD EPYC, Intel Xeon).", "r²SCAN+rVV10 relaxation of a slab in our DFT code, 2 runs (126 to 198 atoms): 49 to 681 s each on 16 vCPUs (AMD EPYC, Intel Xeon).", "energies of bare slabs, with their faces cut and relaxed, in the learned potential PET-MAD with D3 (126 atoms): 186 s on 4 vCPUs (AMD EPYC).", "HSE06 band edges of NdSe₂, at listed points and over the zone, in our DFT code (12 atoms): 23 s on 16 vCPUs (AMD EPYC).", "HSE06 band edges of NdSe₂ over the zone, without and with spin–orbit coupling, each started from r²SCAN, in our DFT code (12 atoms): 403 s on 16 vCPUs (Intel Xeon).", "HSE06 band edges of ZnAl₂O₄, at listed points and over the zone, in our DFT code (14 atoms): 14 s on 16 vCPUs (Intel Xeon)."]}